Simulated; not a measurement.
{"material": "F-43m TiNiSn(110) on P4mm BaTiO₃(110)", "family": "junctions of semiconductors and insulators", "design": {"substrate": "BaTiO3", "film": "TiNiSn", "fit": 1}, "method": "One abrupt interface between two stoichiometric slabs in vacuum, at 0 K, with the film strained to the substrate. Indices are on the axes of each space group's standard setting. Each crystal was relaxed beforehand in r²SCAN+rVV10 in VASP. The learned potential PET-MAD ranked its faces and endings, and with D3 chose the arrangement, and but for magnetic metals and some other magnets set the film's thinning and inner displacements and each slab's far face, which DFT holds as they are. r²SCAN+rVV10 in our DFT code (PAW, 480 eV, dipole correction) relaxed up to 6 Å on each side of the interface, and the same atoms of each slab alone, for up to three pairs of endings. The values are those of the pair with the highest work of separation less the cost of its two cuts, which is the potential's less what the bare slabs gain in DFT. Band edges are those of the unstrained bulk crystals in HSE06, plus any spin–orbit shift from r²SCAN in VASP, lined up by the atoms' potentials in each slab's middle, and followed to the interface along any field there.", "check_against_measurements": {"summary": "The valence offsets were compared with published measurements on 103 pairs, whatever face was measured, and the conduction offsets on 40, many of them derived from measured gaps. They were 0.91 and 0.93 eV off (root mean square). Half of the valence offsets were within 0.38 eV, but 19 missed by over 1 eV, and the worst by 3.9 eV. Sorted afterwards, those with a face that is said to be made neutral by a partly filled plane, or with a warning of a field, did no better than predicting no change, and those with a gap of over 6 eV were about 1.2 eV off. The work and the dipole are unchecked. About a fifth of the library was added after this comparison: most of its magnets, ordered alloys and semimetals, every crystal of over 24 atoms, and those with Pr, Nd or a noble gas.", "properties": {"valence offset": {"bar": "missed, with a mean error in a change of 0.92 eV, against a bar of 0.35 and 1.76 for predicting no change", "least_change_taken_as_resolved": "0.95 eV"}, "conduction offset": {"bar": "missed, with a mean error in a change of 0.70 eV, against a bar of 0.35 and 1.42 for predicting no change", "least_change_taken_as_resolved": "0.95 eV"}}}, "known_limit": "Our DFT code often warns that a k-mesh, which is shifted off Γ, lacks the crystal's symmetry. For 107 bulk crystals with that warning, the HSE06 gaps were within 0.1 eV of VASP's. Its effect on the slabs is untested.", "warnings": ["Nothing tests how far the two crystals would react in time, or whether this interface could be grown. Other faces, endings or oxygen contents can give very different values."], "caution": "Some of these results are doubtful; see the notes after them.", "substrate": {"formula": "BaTiO3", "space_group": "P4mm", "lattice_lengths_A": [3.976, 3.976, 4.038], "face": "(110)", "cells_in_the_ending": 1, "outer_planes_before_relaxing": "O, BaTiO at 1.4 Å, O₂ at 2.8 Å (the cut goes through a plane of O₂, and leaves it partly filled, with O)", "on_the_relaxed_bare_face": "each element's outermost atom lies at a depth of 0.0 Å for O, 1.0 Å for Ba and 1.2 Å for Ti", "hse06_gap_eV": 3.28, "r2scan_rvv10_gap_without_spin_orbit_coupling_eV": 2.21, "spin_orbit_coupling_included": true, "bare_ionisation_energy_eV": 6.9, "bare_electron_affinity_eV": 3.62}, "film": {"formula": "TiNiSn", "space_group": "F-43m", "lattice_lengths_A": [5.893, 5.893, 5.893], "face": "(110)", "cells_in_the_ending": 1, "outer_planes_before_relaxing": "TiNiSn, TiNiSn at 2.1 Å", "on_the_relaxed_bare_face": "each element's outermost atom lies at a depth of 0.0 Å for Sn, 0.4 Å for Ni and 0.4 Å for Ti", "note": "The lattice lengths are the unstrained crystal's, and the bare levels the strained film's.", "hse06_gap_eV": 0.6, "r2scan_rvv10_gap_without_spin_orbit_coupling_eV": 0.54, "spin_orbit_coupling_included": true, "bare_ionisation_energy_eV": 4.97, "bare_electron_affinity_eV": 4.37}, "fit": "1 cell of TiNiSn(110) on 1 of BaTiO₃(110), with [1-10] along [001], in 22.7 Å² and 68 atoms; the film is strained by −3.1% and −4.6% in the plane and +2.8% along its normal", "values": {"valence_offset_eV": 3.06, "conduction_offset_eV": 0.37, "work_of_separation_J_per_m2": 2.18, "shortest_distance_across_A": 1.83, "interface_dipole_eV": 1.12, "alignment": "staggered (type II), with the lower conduction edge in BaTiO₃ and the higher valence edge in TiNiSn"}, "standard_errors": {"valence_offset_eV": 0.2, "conduction_offset_eV": 0.2, "interface_dipole_eV": 0.2}, "definitions": {"valence_offset_eV": "The film's valence edge less the substrate's.", "conduction_offset_eV": "The film's conduction edge less the substrate's.", "work_of_separation_J_per_m2": "The energy to part the interface into two relaxed slabs, with the film still strained.", "shortest_distance_across_A": "The shortest distance between an atom of the substrate and one of the film.", "interface_dipole_eV": "How far joining raises the film's levels against the substrate's, from where a common vacuum level puts them.", "standard_errors": "Rough allowances for tied endings, a field in a slab, charge in r²SCAN's bands or a semimetal's gap on the k-mesh. They aren't statistical, and leave out the method's own error."}, "search": ["the learned potential PET-MAD, with D3's dispersion, relaxed 32 placings, and has a work of separation of 2.22 J/m² for this one", "BaTiO₃ ends, before relaxing and in one cell of its face, in O, BaTiO at 1.4 Å, O₂ at 2.8 Å (the cut goes through a plane of O₂, and leaves it partly filled, with O)", "TiNiSn ends, before relaxing and in one cell of its face, in TiNiSn, TiNiSn at 2.1 Å"], "other_endings": [], "bonding": "shortest distance across 1.83 Å (Ti–O, the film's atom first); contacts within 1.17 times their covalent radii and 0.7 Å of both atoms' shortest: Ti–O 4.4 per nm² at 1.83 Å, Ni–Ba 4.4 per nm² at 3.22 Å, Sn–Ti 4.4 per nm² at 3.35 Å, Sn–Ba 8.8 per nm² at 3.74–3.80 Å", "structure": {"cell_A": [[4.038, 0.0, 0.0], [0.0, 5.623, 0.0], [0.0, 0.0, 56.0]], "symbols": "O Ba Ti O O O Ba Ti O O O Ba Ti O O O Ba Ti O O O Ba Ti O O O Ba Ti O O O Ba Ti O O Ti Ni Sn Ti Ni Sn Ti Ni Sn Ti Ni Sn Ti Ni Sn Ti Ni Sn Ti Ni Sn Ti Ni Sn Ti Ni Sn Ti Ni Sn Ti Ni Sn", "substrate_atoms": 35, "positions_from_the_learned_potential_A": [[1.97, 1.4, 6.59], [4.04, 5.62, 7.61], [2.06, 2.59, 7.85], [3.96, 2.93, 7.77], [1.96, 4.35, 9.09], [1.98, 1.46, 9.26], [0.02, 2.79, 10.61], [2.1, 5.54, 10.56], [3.95, 5.61, 10.56], [1.97, 1.41, 11.99], [1.97, 4.22, 11.99], [0.01, 0.0, 13.39], [2.09, 2.81, 13.39], [3.95, 2.81, 13.39], [1.97, 4.22, 14.8], [1.97, 1.41, 14.8], [0.01, 2.81, 16.21], [2.09, 0.0, 16.21], [3.95, 0.0, 16.21], [1.97, 1.41, 17.61], [1.97, 4.22, 17.61], [0.01, 0.0, 19.02], [2.09, 2.81, 19.02], [3.95, 2.81, 19.02], [1.98, 4.22, 20.48], [1.97, 1.41, 20.45], [0.02, 2.83, 21.8], [2.09, 5.62, 21.82], [3.94, 0.01, 21.88], [1.97, 1.48, 23.21], [1.95, 4.32, 23.35], [4.02, 0.02, 24.79], [2.11, 2.77, 24.52], [3.93, 2.9, 24.62], [1.95, 1.44, 25.89], [1.96, 1.56, 49.06], [3.98, 0.19, 49.08], [1.96, 4.32, 49.41], [3.98, 4.47, 47.09], [1.96, 3.09, 47.05], [3.98, 1.64, 47.01], [1.96, 1.67, 44.9], [3.98, 0.28, 44.9], [1.96, 4.45, 44.92], [3.98, 4.48, 42.78], [1.96, 3.09, 42.78], [3.98, 1.64, 42.78], [1.96, 1.67, 40.64], [3.98, 0.28, 40.64], [1.96, 4.45, 40.64], [3.98, 4.48, 38.49], [1.96, 3.09, 38.49], [3.98, 1.64, 38.49], [1.96, 1.67, 36.35], [3.98, 0.28, 36.35], [1.96, 4.45, 36.35], [3.98, 4.48, 34.21], [1.96, 3.09, 34.21], [3.98, 1.64, 34.21], [1.96, 1.67, 32.06], [3.98, 0.28, 32.09], [1.96, 4.45, 32.08], [3.99, 4.44, 29.95], [1.96, 3.06, 29.96], [3.98, 1.63, 29.94], [1.96, 1.46, 27.71], [3.98, 0.12, 27.98], [1.96, 4.25, 27.69]], "relaxed_positions_A": [[1.97, 1.4, 6.59], [4.04, 5.62, 7.61], [2.06, 2.59, 7.85], [3.96, 2.93, 7.77], [1.96, 4.35, 9.09], [1.98, 1.46, 9.26], [0.02, 2.79, 10.61], [2.1, 5.54, 10.56], [3.95, 5.61, 10.56], [1.97, 1.41, 11.99], [1.97, 4.22, 11.99], [0.01, 0.0, 13.39], [2.09, 2.81, 13.39], [3.95, 2.81, 13.39], [1.97, 4.22, 14.8], [1.97, 1.41, 14.8], [0.01, 2.81, 16.21], [2.09, 0.0, 16.21], [3.95, 0.0, 16.21], [1.97, 1.41, 17.61], [1.97, 4.22, 17.61], [0.01, 0.0, 19.02], [2.09, 2.81, 19.02], [3.95, 2.81, 19.02], [1.97, 4.22, 20.46], [1.97, 1.41, 20.43], [0.02, 2.83, 21.82], [2.09, 5.62, 21.83], [3.94, 0.02, 21.85], [1.96, 1.48, 23.2], [1.95, 4.32, 23.34], [4.04, 0.02, 24.71], [2.12, 2.77, 24.57], [3.93, 2.89, 24.61], [1.96, 1.4, 25.89], [1.96, 1.55, 49.0], [3.98, 0.17, 49.02], [1.96, 4.31, 49.36], [3.98, 4.45, 47.04], [1.96, 3.07, 47.0], [3.98, 1.62, 46.96], [1.96, 1.65, 44.84], [3.98, 0.26, 44.85], [1.96, 4.43, 44.87], [3.98, 4.46, 42.72], [1.96, 3.07, 42.72], [3.98, 1.62, 42.72], [1.96, 1.65, 40.58], [3.98, 0.26, 40.58], [1.96, 4.43, 40.58], [3.98, 4.46, 38.44], [1.96, 3.07, 38.44], [3.98, 1.62, 38.44], [1.96, 1.65, 36.3], [3.98, 0.26, 36.3], [1.96, 4.43, 36.3], [3.98, 4.46, 34.16], [1.96, 3.07, 34.16], [3.98, 1.62, 34.16], [1.96, 1.64, 32.01], [3.98, 0.26, 32.03], [1.96, 4.42, 32.01], [3.98, 4.48, 29.85], [1.96, 3.07, 29.87], [3.98, 1.66, 29.91], [1.96, 1.44, 27.72], [3.98, 0.13, 27.93], [1.96, 4.24, 27.57]], "largest_force_eV_per_A": 0.025}, "notes_on_the_results": {"warnings": ["The slab of BaTiO₃ carries a field, by which its levels are put 0.15 eV lower at the interface than in its middle. The values are less sure for that.", "BaTiO₃'s bare levels, and so the dipole, are those of its partly filled plane, and may be far from a real surface's. So may the line-up, where the crystals hardly bond.", "The slab of TiNiSn carries a field, by which its levels are put 0.12 eV higher at the interface than in its middle. The values are less sure for that.", "In the slab of TiNiSn, the elements' potentials have shifted from the bulk's by amounts that differ by 0.32 eV, and their mean places its edges.", "Alone, the slab of TiNiSn has states deep in its gap, as a face that isn't fully reconstructed does. Its bare levels, the dipole and the work may therefore be far from a real surface's, and so may the line-up where the crystals hardly bond.", "In r²SCAN's narrower gaps the two crystals' bands overlap, so charge that passes between them may make the offsets too small."]}, "run_times": ["structure search with the learned potential PET-MAD and D3 (68 atoms): 184 s on 16 vCPUs (AMD EPYC).", "r²SCAN+rVV10 potentials and edges of a bulk crystal in our DFT code, 2 runs (3 to 5 atoms): 7 s each on 16 vCPUs (AMD EPYC, Intel Xeon).", "HSE06 band edges of a bulk crystal in our DFT code, 2 runs (3 to 5 atoms): 9 to 14 s each on 16 vCPUs (Intel Xeon).", "r²SCAN+rVV10 relaxation of a slab in our DFT code, 3 runs (33 to 68 atoms): 82 to 257 s each on 16 vCPUs (Intel Xeon).", "r²SCAN+rVV10 single point of a slab in our DFT code, 3 runs (33 to 68 atoms): 36 to 124 s each on 16 vCPUs (Intel Xeon)."]}